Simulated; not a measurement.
{"material": "F-43m BeSe(110) on P-3m1 Rb₂PtC₂(10-10)", "family": "junctions of semiconductors and insulators", "design": {"substrate": "Rb2PtC2", "film": "BeSe", "fit": 1}, "method": "One abrupt interface between two stoichiometric slabs in vacuum, at 0 K, with the film strained to the substrate. Indices are on the axes of each space group's standard setting. Each crystal was relaxed beforehand in r²SCAN+rVV10 in VASP. The learned potential PET-MAD ranked its faces and endings, and with D3 chose the arrangement, and but for magnetic metals and some other magnets set the film's thinning and inner displacements and each slab's far face, which DFT holds as they are. r²SCAN+rVV10 in our DFT code (PAW, 480 eV, dipole correction) relaxed up to 6 Å on each side of the interface, and the same atoms of each slab alone, for up to three pairs of endings. The values are those of the pair with the highest work of separation less the cost of its two cuts, which is the potential's less what the bare slabs gain in DFT. Band edges are those of the unstrained bulk crystals in HSE06, plus any spin–orbit shift from r²SCAN in VASP, lined up by the atoms' potentials in each slab's middle, and followed to the interface along any field there.", "check_against_measurements": {"summary": "The valence offsets were compared with published measurements on 103 pairs, whatever face was measured, and the conduction offsets on 40, many of them derived from measured gaps. They were 0.91 and 0.93 eV off (root mean square). Half of the valence offsets were within 0.38 eV, but 19 missed by over 1 eV, and the worst by 3.9 eV. Sorted afterwards, those with a face that is said to be made neutral by a partly filled plane, or with a warning of a field, did no better than predicting no change, and those with a gap of over 6 eV were about 1.2 eV off. The work and the dipole are unchecked. About a fifth of the library was added after this comparison: most of its magnets, ordered alloys and semimetals, every crystal of over 24 atoms, and those with Pr, Nd or a noble gas.", "properties": {"valence offset": {"bar": "missed, with a mean error in a change of 0.92 eV, against a bar of 0.35 and 1.76 for predicting no change", "least_change_taken_as_resolved": "0.95 eV"}, "conduction offset": {"bar": "missed, with a mean error in a change of 0.70 eV, against a bar of 0.35 and 1.42 for predicting no change", "least_change_taken_as_resolved": "0.95 eV"}}}, "known_limit": "Our DFT code often warns that a k-mesh, which is shifted off Γ, lacks the crystal's symmetry. For 107 bulk crystals with that warning, the HSE06 gaps were within 0.1 eV of VASP's. Its effect on the slabs is untested.", "warnings": ["Nothing tests how far the two crystals would react in time, or whether this interface could be grown. Other faces, endings or oxygen contents can give very different values."], "caution": "Some of these results are doubtful; see the notes after them.", "substrate": {"formula": "Rb2PtC2", "space_group": "P-3m1", "lattice_lengths_A": [5.352, 5.352, 5.191], "face": "(10-10)", "cells_in_the_ending": 1, "outer_planes_before_relaxing": "Rb, PtC₂ at 1.5 Å", "on_the_relaxed_bare_face": "each element's outermost atom lies at a depth of 0.0 Å for Rb, 1.4 Å for C and 1.4 Å for Pt", "hse06_gap_eV": 1.49, "r2scan_rvv10_gap_without_spin_orbit_coupling_eV": 1.19, "spin_orbit_coupling_included": true, "bare_ionisation_energy_eV": 1.98, "bare_electron_affinity_eV": 0.49}, "film": {"formula": "BeSe", "space_group": "F-43m", "lattice_lengths_A": [5.156, 5.156, 5.156], "face": "(110)", "cells_in_the_ending": 1, "outer_planes_before_relaxing": "BeSe, BeSe at 1.8 Å", "on_the_relaxed_bare_face": "each element's outermost atom lies at a depth of 0.0 Å for Se and 0.6 Å for Be", "note": "The lattice lengths are the unstrained crystal's, and the bare levels the strained film's.", "hse06_gap_eV": 3.34, "r2scan_rvv10_gap_without_spin_orbit_coupling_eV": 3.06, "spin_orbit_coupling_included": true, "bare_ionisation_energy_eV": 6.35, "bare_electron_affinity_eV": 3.01}, "fit": "3 cells of BeSe(110) on 2 of Rb₂PtC₂(10-10), with [001] along [0001], in 55.6 Å² and 110 atoms; the film is strained by +0.7% and −2.1% in the plane and +0.2% along its normal", "values": {"valence_offset_eV": -3.22, "conduction_offset_eV": -1.37, "work_of_separation_J_per_m2": 0.22, "shortest_distance_across_A": 3.5, "interface_dipole_eV": 1.15, "alignment": "staggered (type II), with the lower conduction edge in BeSe and the higher valence edge in Rb₂PtC₂"}, "standard_errors": {"valence_offset_eV": 0.2, "conduction_offset_eV": 0.2, "interface_dipole_eV": 0.2}, "definitions": {"valence_offset_eV": "The film's valence edge less the substrate's.", "conduction_offset_eV": "The film's conduction edge less the substrate's.", "work_of_separation_J_per_m2": "The energy to part the interface into two relaxed slabs, with the film still strained.", "shortest_distance_across_A": "The shortest distance between an atom of the substrate and one of the film.", "interface_dipole_eV": "How far joining raises the film's levels against the substrate's, from where a common vacuum level puts them.", "standard_errors": "Rough allowances for tied endings, a field in a slab, charge in r²SCAN's bands or a semimetal's gap on the k-mesh. They aren't statistical, and leave out the method's own error."}, "search": ["the learned potential PET-MAD, with D3's dispersion, relaxed 32 placings, and has a work of separation of 0.52 J/m² for this one", "Rb₂PtC₂ ends, before relaxing and in one cell of its face, in Rb, PtC₂ at 1.5 Å", "BeSe ends, before relaxing and in one cell of its face, in BeSe, BeSe at 1.8 Å"], "other_endings": [], "bonding": "shortest distance across 3.50 Å (Se–Rb, the film's atom first); contacts within 1.17 times their covalent radii and 0.7 Å of both atoms' shortest: Se–Rb 7.2 per nm² at 3.50–3.77 Å, Be–Rb 1.8 per nm² at 3.67 Å", "structure": {"cell_A": [[5.191, 0.0, 0.0], [0.0, 10.704, 0.0], [0.0, 0.0, 53.76]], "symbols": "Rb Pt C C Rb Rb Pt C C Rb Rb Pt C C Rb Rb Pt C C Rb Rb Pt C C Rb Rb Pt C C Rb Rb Pt C C Rb Rb Pt C C Rb Rb Pt C C Rb Rb Pt C C Rb Be Se Be Se Be Se Be Se Be Se Be Se Be Se Be Se Be Se Be Se Be Se Be Se Be Se Be Se Be Se Be Se Be Se Be Se Be Se Be Se Be Se Be Se Be Se Be Se Be Se Be Se Be Se Be Se Be Se Be Se", "substrate_atoms": 50, "positions_from_the_learned_potential_A": [[1.63, 2.68, 6.62], [4.97, 10.7, 8.02], [3.01, 10.7, 8.04], [1.75, 10.7, 8.06], [3.74, 2.67, 9.62], [1.41, 5.35, 11.1], [0.0, 2.68, 12.64], [3.23, 2.68, 12.64], [1.96, 2.68, 12.64], [3.72, 0.0, 14.19], [1.47, 2.68, 15.73], [0.0, 0.0, 17.28], [3.23, 0.0, 17.28], [1.96, 0.0, 17.28], [3.72, 2.68, 18.82], [1.47, 5.35, 20.37], [0.0, 2.68, 21.91], [3.23, 2.68, 21.91], [1.96, 2.68, 21.91], [3.72, 10.7, 23.47], [1.37, 2.69, 25.02], [5.17, 0.01, 26.48], [3.21, 0.01, 26.49], [1.94, 0.01, 26.5], [3.46, 2.7, 28.12], [1.63, 8.03, 6.62], [4.97, 5.34, 8.02], [3.01, 5.35, 8.04], [1.75, 5.35, 8.06], [3.74, 8.03, 9.62], [1.41, 0.0, 11.1], [0.0, 8.03, 12.64], [3.23, 8.03, 12.64], [1.96, 8.03, 12.64], [3.72, 5.35, 14.19], [1.47, 8.03, 15.73], [0.0, 5.35, 17.28], [3.23, 5.35, 17.28], [1.96, 5.35, 17.28], [3.72, 8.03, 18.82], [1.47, 10.7, 20.37], [0.0, 8.03, 21.91], [3.23, 8.03, 21.91], [1.96, 8.03, 21.91], [3.7, 5.36, 23.47], [1.42, 8.04, 25.06], [5.16, 5.36, 26.48], [3.2, 5.37, 26.49], [1.93, 5.36, 26.5], [3.67, 8.05, 28.24], [4.25, 6.27, 46.58], [3.23, 4.48, 47.14], [2.04, 4.48, 45.26], [0.72, 6.27, 45.19], [4.62, 6.27, 43.36], [3.31, 4.49, 43.39], [2.03, 4.49, 41.56], [0.72, 6.27, 41.56], [4.63, 6.27, 39.74], [3.32, 4.49, 39.74], [2.03, 4.49, 37.91], [0.72, 6.27, 37.91], [4.63, 6.27, 36.08], [3.32, 4.49, 36.08], [2.04, 4.49, 34.3], [0.72, 6.27, 34.25], [4.66, 6.27, 32.41], [3.35, 4.49, 32.44], [1.68, 4.51, 31.1], [0.66, 6.27, 30.49], [4.25, 9.83, 46.58], [3.23, 8.05, 47.14], [2.04, 8.05, 45.26], [0.72, 9.84, 45.19], [4.62, 9.84, 43.36], [3.31, 8.05, 43.39], [2.03, 8.05, 41.56], [0.72, 9.84, 41.56], [4.63, 9.84, 39.74], [3.32, 8.05, 39.74], [2.03, 8.05, 37.91], [0.72, 9.84, 37.91], [4.63, 9.84, 36.08], [3.32, 8.05, 36.08], [2.03, 8.05, 34.31], [0.72, 9.84, 34.25], [4.65, 9.83, 32.41], [3.34, 8.05, 32.45], [1.63, 8.05, 31.17], [0.66, 9.83, 30.49], [4.25, 2.7, 46.58], [3.23, 0.91, 47.14], [2.04, 0.92, 45.26], [0.72, 2.7, 45.19], [4.62, 2.7, 43.36], [3.31, 0.92, 43.39], [2.03, 0.92, 41.56], [0.72, 2.7, 41.56], [4.63, 2.7, 39.74], [3.32, 0.92, 39.74], [2.03, 0.92, 37.91], [0.72, 2.7, 37.91], [4.63, 2.7, 36.08], [3.32, 0.92, 36.08], [2.03, 0.92, 34.3], [0.73, 2.7, 34.24], [4.65, 2.7, 32.42], [3.34, 0.91, 32.44], [1.68, 0.89, 31.1], [0.71, 2.7, 30.51]], "relaxed_positions_A": [[1.63, 2.68, 6.62], [4.97, 10.7, 8.02], [3.01, 10.7, 8.04], [1.75, 10.7, 8.06], [3.74, 2.67, 9.62], [1.41, 5.35, 11.1], [0.0, 2.68, 12.64], [3.23, 2.68, 12.64], [1.96, 2.68, 12.64], [3.72, 0.0, 14.19], [1.47, 2.68, 15.73], [0.0, 0.0, 17.28], [3.23, 0.0, 17.28], [1.96, 0.0, 17.28], [3.72, 2.68, 18.82], [1.47, 5.35, 20.37], [0.0, 2.68, 21.91], [3.23, 2.68, 21.91], [1.96, 2.68, 21.91], [3.7, 10.7, 23.47], [1.37, 2.68, 24.98], [5.21, 0.0, 26.56], [3.25, -0.0, 26.55], [1.98, 0.0, 26.58], [3.48, 2.68, 27.98], [1.63, 8.03, 6.62], [4.97, 5.34, 8.02], [3.01, 5.35, 8.04], [1.75, 5.35, 8.06], [3.74, 8.03, 9.62], [1.41, 0.0, 11.1], [0.0, 8.03, 12.64], [3.23, 8.03, 12.64], [1.96, 8.03, 12.64], [3.72, 5.35, 14.19], [1.47, 8.03, 15.73], [0.0, 5.35, 17.28], [3.23, 5.35, 17.28], [1.96, 5.35, 17.28], [3.72, 8.03, 18.82], [1.47, 10.7, 20.37], [0.0, 8.03, 21.91], [3.23, 8.03, 21.91], [1.96, 8.03, 21.91], [3.7, 5.36, 23.47], [1.42, 8.03, 25.0], [5.2, 5.36, 26.56], [3.24, 5.37, 26.55], [1.97, 5.37, 26.58], [3.63, 8.04, 28.08], [4.27, 6.26, 46.6], [3.24, 4.48, 47.16], [2.05, 4.48, 45.28], [0.74, 6.27, 45.21], [4.63, 6.27, 43.38], [3.32, 4.48, 43.41], [2.04, 4.48, 41.58], [0.74, 6.27, 41.58], [4.64, 6.27, 39.76], [3.33, 4.48, 39.76], [2.04, 4.48, 37.93], [0.74, 6.27, 37.93], [4.64, 6.27, 36.1], [3.33, 4.48, 36.1], [2.04, 4.48, 34.3], [0.73, 6.27, 34.28], [4.66, 6.27, 32.4], [3.34, 4.49, 32.46], [1.68, 4.51, 31.08], [0.65, 6.28, 30.5], [4.27, 9.83, 46.6], [3.24, 8.05, 47.16], [2.05, 8.05, 45.28], [0.74, 9.83, 45.21], [4.63, 9.83, 43.38], [3.32, 8.05, 43.41], [2.04, 8.05, 41.58], [0.74, 9.84, 41.58], [4.64, 9.83, 39.76], [3.33, 8.05, 39.76], [2.04, 8.05, 37.93], [0.74, 9.84, 37.93], [4.64, 9.83, 36.1], [3.33, 8.05, 36.1], [2.04, 8.05, 34.31], [0.73, 9.84, 34.28], [4.66, 9.83, 32.4], [3.34, 8.05, 32.48], [1.63, 8.05, 31.16], [0.65, 9.83, 30.5], [4.27, 2.7, 46.6], [3.24, 0.91, 47.16], [2.05, 0.91, 45.28], [0.74, 2.7, 45.21], [4.63, 2.7, 43.38], [3.32, 0.92, 43.41], [2.04, 0.92, 41.58], [0.74, 2.7, 41.58], [4.64, 2.7, 39.76], [3.33, 0.92, 39.76], [2.04, 0.92, 37.93], [0.74, 2.7, 37.93], [4.64, 2.7, 36.1], [3.33, 0.92, 36.1], [2.04, 0.92, 34.3], [0.73, 2.7, 34.27], [4.66, 2.7, 32.4], [3.34, 0.91, 32.46], [1.68, 0.89, 31.08], [0.69, 2.7, 30.52]], "largest_force_eV_per_A": 0.021}, "notes_on_the_results": {"warnings": ["In r²SCAN's narrower gaps the two crystals' bands overlap, so charge that passes between them may make the offsets too small."]}, "run_times": ["structure search with the learned potential PET-MAD and D3 (110 atoms): 195 s on 16 vCPUs (AMD EPYC).", "r²SCAN+rVV10 potentials and edges of a bulk crystal in our DFT code, 2 runs (2 to 5 atoms): 4 to 5 s each on 16 vCPUs (AMD EPYC, Intel Xeon).", "HSE06 band edges of a bulk crystal in our DFT code, 2 runs (2 to 5 atoms): 6 to 9 s each on 16 vCPUs (AMD EPYC).", "r²SCAN+rVV10 relaxation of a slab in our DFT code, 3 runs (50 to 110 atoms): 83 to 304 s each on 16 vCPUs (Intel Xeon).", "r²SCAN+rVV10 single point of a slab in our DFT code, 3 runs (50 to 110 atoms): 15 to 171 s each on 16 vCPUs (AMD EPYC, Intel Xeon)."]}